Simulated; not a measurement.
{"formula": "V9Mn2", "space_group": "C2/m", "property": "magnetic ground state among collinear orders", "method": {"name": "r²SCAN", "program": "dft", "known_error": "On metals of V to Ni other than oxides and halides in our tests, it told rightly whether a magnet has a net moment or is an antiferromagnet in 82 of 96, made strong magnets' net moments 14% too large on average, and gave moments to 13 of 22 that have no magnetic order. Its competing phases and elements may have used any of our builds. Put on one zero, their energies agreed within 0.13 meV per atom in nine of ten, but about one magnetic run in fifty ended in another state."}, "structure": {"cell": {"a": 12.067, "b": 4.097, "c": 6.44, "beta": 119.42}, "sites": [["V", "2a", 0, 0, 0], ["V", "4i", 0.0964, 0, 0.4574], ["V", "4i", 0.1817, 0, 0.9186], ["V", "4i", 0.3592, 0, 0.8049], ["V", "4i", 0.4495, 0, 0.2742], ["Mn", "4i", 0.2739, 0, 0.3657]], "relaxed_in": "r²SCAN", "starting_structure": "a guess, made by putting other elements into another crystal's structure, and relaxing or resizing it with learned potentials"}, "values": {"magnetic_order": "none", "kind_of_order_is_decided_in_this_method": true, "net_moment_μB_per_formula_unit": 0.0}, "ground_state": {"method": "r²SCAN", "program": "dft", "energy_above_hull_meV_per_atom": 16}, "notes_on_the_results": {"notes": ["No lower state came from starting with parallel or opposed spins. The first, coarse run had moments, which died in the relaxation."]}}